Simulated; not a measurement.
{"formula": "Y4Ru3Pd", "space_group": "P4/mmm", "property": "orbital make-up of the electronic states", "method": {"name": "r²SCAN, with Löwdin's projections of the states", "program": "our DFT code", "known_error": "In our tests on 61 crystals, our DFT code and VASP agreed within 0.05 eV on a centre and 1 point on a share nine times in ten, but another choice of orbitals often changes a share by 10 to 60% of itself, and typically moves a centre by 0.1 eV, or by 0.3 for an early metal's d and 0.7 for a metal's p."}, "notes": ["Our DFT code projects the states on free atoms' orbitals, made orthogonal by Löwdin's method, and our own script averages over energy, so counts and shares are approximate.", "A shell's centre is the mean energy of the middle 80% of its filled states, over all its element's atoms, and its marks are the means around their 10% and 90% points. Its count includes its share of the bonds, so a formally empty shell has one too.", "Energies are from the Fermi level, and states are counted down to −12 eV, or −17 for Y 4d. A shell may have gaps between its marks, so its centre is a mean and needn't be a level. Weight in a distant band can pull a mark far out, and the centre too.", "Densities of states are of both spins, and are converged to about 5%, except beside narrow peaks and in dips. Those at the Fermi level are averaged over about 0.1 eV, so beside a steep edge they take in its tail.", "The rest of the states lies in shells that aren't named, such as most elements' outer s, or in no orbital, as between the atoms. Most metals' empty p shells aren't projected on, so their neighbours' counts and shares take in part of that weight.", "The d shell of Y is wide enough to take in part of the neighbours' states, so its weight in the filled states and at the Fermi level can be too high."], "values": {"filled_shells": {"Y 4d": {"electrons_per_atom": 2.0, "centre_eV": -1.9, "lower_mark_eV": -3.4, "upper_mark_eV": -0.5}, "Ru 4d": {"electrons_per_atom": 7.5, "centre_eV": -1.48, "lower_mark_eV": -2.6, "upper_mark_eV": -0.6}, "Pd 4d": {"electrons_per_atom": 9.3, "centre_eV": -3.25, "lower_mark_eV": -3.9, "upper_mark_eV": -2.1}}, "states_at_the_fermi_level_per_eV_per_atom": 0.49, "mean_states_per_eV_per_atom_in_ranges_from_the_fermi_level": {"−1.5 to 0 eV": 1.38, "−0.3 to 0 eV": 0.58, "0 to 0.3 eV": 0.42, "0 to 1.5 eV": 0.44}, "shares_at_the_fermi_level_percent": {"Y 4d": 41, "Ru 4d": 33, "Pd 4d": 2, "the rest": 23}, "states_at_the_fermi_level_per_eV_per_atom_of_its_element": {"Y 4d": 0.4, "Ru 4d": 0.43, "Pd 4d": 0.097}}, "structure": {"cell": {"a": 3.426, "c": 13.61}, "sites": [["Y", "2g", 0, 0, 0.1233], ["Y", "2g", 0, 0, 0.3682], ["Ru", "1c", 0.5, 0.5, 0], ["Ru", "2h", 0.5, 0.5, 0.2513], ["Pd", "1d", 0.5, 0.5, 0.5]], "relaxed_in": "r²SCAN", "starting_structure": "a guess, made by putting other elements into another crystal's structure, and relaxing or resizing it with learned potentials"}, "ground_state": {"method": "r²SCAN", "program": "our DFT code", "energy_above_hull_meV_per_atom": 12, "magnetic_order": "none"}, "notes_on_the_results": {"notes": ["Within 1.5 eV of the Fermi level the density of states, per eV and atom and averaged over about 0.1 eV, is highest (2.02) at the lower end of that range. Within 1.5 eV of the Fermi level it is lowest (0.24) at +0.50 eV."]}, "run_times": {"this_property": ["Our DFT code, r²SCAN single point with density of states (8 atoms, 300 k-points, 1,805-point k-mesh for the density of states): 6 s on 16 vCPUs (AMD EPYC)."]}}